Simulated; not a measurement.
{"property": "nucleation of a metal on a surface: a small cluster, flat against heaped", "metal": "Mn", "atoms": 5, "substrate": "bare cubic TaN(100), distorted", "series": ["Mn clusters on bare cubic TaN(100), distorted, by the number of atoms", "Clusters of 5 atoms on bare cubic TaN(100), distorted, by the metal", "Clusters of 5 Mn atoms, by the substrate"], "slab": "The slab was cut from the bulk crystal, with 3 atomic layers. The lowest is held at the bulk's places. Its cell has 96 atoms. Real cubic TaN has vacancies. This perfect, thin slab distorts, which in r²SCAN+rVV10 lifts one top N in four and lowers the energy by about 0.17 eV for each top Ta. That pattern is this cell's, not a measured one, and another functional or an adsorbate can change it. ", "method": "Plane-wave PAW DFT, with a dipole correction, a 3×3 k-mesh and 0.15 eV of Gaussian smearing, from which the energies are extrapolated to none. PBEsol (cutoff 510 eV) chose the structures. r²SCAN+rVV10 (510 eV) and RPBE (510 eV) relaxed those again wherever they give a value, with no wider search. All are on r²SCAN+rVV10's lattice. In the DFT code each final energy had a search for lower electronic states with collinear spins, which doesn't try every magnetic order. There is no spin–orbit, zero-point or thermal term, and no vibrations were calculated. The free atom is in each method's lowest state, which needn't be the real atom's.", "search": "The learned potentials PET-MAD-S v1.6.0 and PET-OMat-S v1.0.0 (with D3) and a third one relaxed 490 random, grown and altered starts, and any that split or came within 4.3 Å of its periodic image was dropped. PBEsol at 450 eV on a 2×2 k-mesh shifted off Γ began to relax 25 of their low structures, and went on with 9, of which 3 had the full settings. A potential also chose some of the relaxations' steps, but every structure here ends on DFT's own forces (at most 0.06 eV/Å, or 0.08 in the other relaxed methods). In r²SCAN+rVV10 the lone adatom is a lower one, at another site or spin than the one that is printed, from a separate search for its diffusion in the same cell. The clusters had no such search, so that is left out of the agreement on the binding's sign.", "definitions": "A cluster is heaped if an atom sits on top of others, or stands over 1.2 Å above one and clearly further from the slab, so an upright one counts. Any other is called flat, and can be tilted, puckered or even three-dimensional. Either may be a saddle. One under which a bond of the slab has parted counts apart, as reacted. Reactions, alloying and defects weren't searched for. But for their difference, the energies are of the lower of flat and heaped, and a positive binding is a gain.", "known_errors": "This method missed our own marks against measurements. In r²SCAN+rVV10, dimers' binding on metals had a median error of 47% (0.09 eV; always guessing the measured median gives 34%), too strong in 6 of 14, with the right sign in 10 of 11 changes over 0.1 eV. Lone atoms' binding, nearly all on metals, had a median error of 26% (0.53 eV; always guessing the measured median gives 15%), too strong in 21 of 26, with the right sign in 48 of 62 changes over 0.1 eV. Whether the flat cluster of six is the lower gave the observed wetting in 50 of 59 pairs, and wrongly said 'wets' in 9 and 'does not wet' in 0, while guessing that metals alone are wetted gets 50. No nitride, silica or passivated face was among these. A search of twice the effort from another seed, on 25 random pairs of this sort, ended over 0.1 eV lower for 8 of 129 structures and as much higher for 1 (by at most 1.2 eV, or 11% of that one's binding against free atoms). It found 6 forms that the first hadn't, and missed 3. With a denser mesh (and a metal one layer thicker) or a wider sheet, the binding per atom of 12 clusters of four against free atoms moved by at most 0.09 eV (2%). Heaped less flat moved by at most 0.11 eV (10% of its mean size), but for one case whose new search missed the lowest heap, by 2.0 eV.", "doubts": ["Some of these results are doubtful; see the notes after them."], "energies_eV": {"heaped less flat, for the whole cluster (positive if flat is lower)": {"PBEsol": -0.65, "r²SCAN+rVV10": -0.22, "RPBE": -0.41}, "binding per atom, against lone adatoms": {"PBEsol": 0.88, "r²SCAN+rVV10": 0.61, "RPBE": 0.72}, "binding of the last atom, against a lone adatom": {"PBEsol": 1.51, "r²SCAN+rVV10": 0.92, "RPBE": 1.35}, "binding per atom, against free atoms": {"PBEsol": 3.4, "r²SCAN+rVV10": 2.8, "RPBE": 2.32}, "binding against two clusters, of 3 and 2 atoms": {"PBEsol": 1.77, "r²SCAN+rVV10": 0.7, "RPBE": 1.36}}, "agreement_on_the_sign": {"heaped less flat, for the whole cluster (positive if flat is lower)": "all 3 methods agree", "binding per atom, against lone adatoms": "all 2 methods agree"}, "structures_in_PBEsol": {"surface_cell_ang": [[12.41, 0.0], [0.0, 12.41]], "flat": {"shape": "planar", "raised_atoms": 0, "distances_between_neighbours_ang": [2.54, 2.55, 2.58, 2.67, 2.7, 2.78], "each_atom's_nearest_in_the_slab_ang": ["N 1.98", "N 1.87", "N 1.91", "N 1.87", "N 1.89"], "heights_over_the_clean_slab's_highest_atom_but_H_ang": [1.59, 1.52, 1.9, 1.47, 1.5], "largest_move_of_a_slab_atom_but_H_ang": 0.39, "bader_charge_e": 0.92, "atoms'_Hirshfeld_moments_muB": [3.5, 3.4, 3.3, 3.2, 3.8], "moment_of_the_cell_muB": 17.0, "work_function_eV": 3.78, "binding_within_the_cluster_lifted_off_and_frozen_eV": 5.73, "binding_of_that_frozen_cluster_to_the_slab_eV": 10.63, "distance_to_its_periodic_image_ang": 7.1, "atoms_from_its_middle_ang": ["Mn 0.73 -1.88 -0.01", "Mn -1.80 -2.38 -0.08", "Mn -1.23 0.06 0.31", "Mn 1.18 0.75 -0.13", "Mn 1.12 3.45 -0.09"], "nearest_slab_atoms_ang": ["N 1.19 0.75 -2.00", "N -1.98 -2.41 -1.94", "N 1.21 3.84 -1.94", "N -2.05 0.80 -1.26", "N 1.21 -2.39 -1.86", "Ta -0.46 -0.75 -1.98", "Ta -0.55 2.21 -1.87", "Ta -0.39 -4.03 -1.88", "Ta 2.90 2.20 -1.90", "Ta 2.86 -0.78 -1.88", "Ta -3.42 -0.71 -1.89", "Ta -3.46 -4.04 -1.96", "Ta -0.46 5.39 -1.95", "Ta 2.83 5.47 -1.96"]}, "heaped": {"shape": "three-dimensional", "raised_atoms": 1, "distances_between_neighbours_ang": [2.37, 2.37, 2.38, 2.38, 2.6, 2.6, 2.61, 2.62], "each_atom's_nearest_in_the_slab_ang": ["N 1.92", "N 1.92", "Ta 3.35", "N 1.91", "N 1.92"], "heights_over_the_clean_slab's_highest_atom_but_H_ang": [1.52, 1.51, 3.02, 1.53, 1.52], "largest_move_of_a_slab_atom_but_H_ang": 0.35, "bader_charge_e": 0.6, "atoms'_Hirshfeld_moments_muB": [3.0, 3.0, -3.1, 3.1, 3.1], "moment_of_the_cell_muB": 8.8, "work_function_eV": 3.74, "binding_within_the_cluster_lifted_off_and_frozen_eV": 7.53, "binding_of_that_frozen_cluster_to_the_slab_eV": 9.48, "distance_to_its_periodic_image_ang": 9.8, "atoms_from_its_middle_ang": ["Mn -1.30 1.31 -0.30", "Mn 1.30 1.31 -0.31", "Mn 0.01 -0.01 1.20", "Mn -1.31 -1.30 -0.29", "Mn 1.30 -1.31 -0.30"], "nearest_slab_atoms_ang": ["N -1.57 -1.60 -2.16", "N 1.57 -1.63 -2.17", "N -1.65 1.56 -2.17", "N 1.64 1.58 -2.18", "Ta 0.00 0.00 -2.15", "Ta -0.03 3.12 -2.08", "Ta -3.20 -0.07 -2.11", "Ta 3.20 -0.07 -2.11", "Ta -0.04 -3.23 -2.12", "Ta -3.16 -3.13 -2.20", "Ta 3.20 -3.12 -2.20", "Ta -3.14 3.18 -2.21", "Ta 3.19 3.18 -2.20"]}}, "lone_adatom": {"binding_against_the_free_atom_eV": {"PBEsol": 2.53, "r²SCAN+rVV10": 2.19, "RPBE": 1.6}, "in_PBEsol": {"each_atom's_nearest_in_the_slab_ang": ["N 1.85"], "heights_over_the_clean_slab's_highest_atom_but_H_ang": [1.44], "largest_move_of_a_slab_atom_but_H_ang": 0.18, "bader_charge_e": 0.15, "atoms'_Hirshfeld_moments_muB": [3.7], "moment_of_the_cell_muB": 3.6, "work_function_eV": 3.56}}, "free_atom's_unpaired_electrons": {"PBEsol": 5.0, "r²SCAN+rVV10": 5.0, "RPBE": 5.0}, "clean_slab_in_PBEsol": {"work_function_eV": 3.39}, "other_runs": "Those of the lone adatom, the clean slab and the other references are in this pair's record of two atoms, and each smaller cluster's in its own.", "notes_on_the_results": {"doubts": ["With 1, 2, 3 and 4 Mn a reacted structure lies lower in PBEsol, so the intact ones that the energies use are only metastable.", "The clean slab is magnetic in r²SCAN+rVV10, which may be an artefact, and the energies there include whatever of that magnetism the metal quenches."]}, "run_times": ["relaxations with a learned potential, and not DFT, 5 runs (101 atoms): 1 to 25 s each on one shared H100.", "search for a cluster's structures on the learned potential PET-MAD-S v1.6.0 (101 atoms): 727 s on 8 vCPUs (AMD EPYC).", "search for a cluster's structures on the learned potential PET-OMat-S v1.0.0 (101 atoms): 334 s on 8 vCPUs (Intel Xeon).", "PBEsol points of a first look at a cluster, in the DFT code, 7 runs (101 atoms): 247 to 1,127 s each on 16 vCPUs (AMD EPYC, Intel Xeon).", "PBEsol points of a first look at a cluster (first steps chosen on PET-MAD-S v1.6.0, corrected to them), in the DFT code, 8 runs (101 atoms): 381 to 1,524 s each on 16 vCPUs (AMD EPYC, AMD EPYC 9755, Intel Xeon, Intel Xeon 6975P-C, Intel Xeon Platinum 8175M).", "PBEsol points of a first look at a cluster (first steps chosen on PET-OMat-S v1.0.0, corrected to them), in the DFT code, 10 runs (101 atoms): 253 to 642 s each on 16 vCPUs (AMD EPYC, AMD EPYC 9755, Intel Xeon, Intel Xeon 6975P-C).", "PBEsol points that relax a cluster (first steps chosen on PET-OMat-S v1.0.0, corrected to them), in the DFT code, 4 runs (101 atoms): 364 to 1,122 s each on 16 vCPUs (AMD EPYC, AMD EPYC 9755, Intel Xeon).", "PBEsol points that relax a cluster, in the DFT code, 2 runs (101 atoms): 553 to 761 s each on 16 vCPUs (AMD EPYC).", "PBEsol points that relax a cluster (first steps chosen on PET-MAD-S v1.6.0, corrected to them), in the DFT code, 3 runs (101 atoms): 661 to 852 s each on 16 vCPUs (AMD EPYC).", "PBEsol points that relax a cluster, with the search for lower states, in the DFT code (101 atoms): 3,399 s on 32 vCPUs (Intel Xeon).", "PBEsol points that relax a cluster, with the search for lower states (first steps chosen on PET-OMat-S v1.0.0, corrected to them), in the DFT code (101 atoms): 3,192 s on 32 vCPUs (AMD EPYC 9755).", "PBEsol points that relax a cluster, with the search for lower states (first steps chosen on PET-MAD-S v1.6.0, corrected to them), in the DFT code (101 atoms): 1,573 s on 32 vCPUs (AMD EPYC).", "r²SCAN+rVV10 points that relax a cluster, with the search for lower states, in the DFT code, 3 runs (101 atoms): 3,034 to 6,078 s each on 32 vCPUs (AMD EPYC 9755).", "RPBE points that relax a cluster, with the search for lower states, in the DFT code (101 atoms): 4,472 s on 32 vCPUs (Intel Xeon).", "PBEsol single points of a cluster lifted off its slab, with the search for lower states, in the DFT code, 2 runs (5 atoms): 159 to 221 s each on 8 vCPUs (AMD EPYC 9755, Intel Xeon).", "r²SCAN+rVV10 points that relax a cluster, with the search for lower states (first steps chosen on PET-MAD-S v1.6.0, corrected to them), in the DFT code (101 atoms): 6,010 s on 32 vCPUs (AMD EPYC 9755).", "RPBE points that relax a cluster, with the search for lower states (first steps chosen on PET-MAD-S v1.6.0, corrected to them), in the DFT code (101 atoms): 4,283 s on 32 vCPUs (AMD EPYC 9755)."]}